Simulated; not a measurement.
{"series": "Reactions with In(CH3)3 in the gas: exchange of ligands, by its In–CH3, at a precursor's Cl", "what_changes": "the precursor, which may be a fragment of one or the product of its earlier exchanges, and may never have been made", "about": "These values are gathered from the members' own records, and the series may have further members that aren't given here. A pair of members is compared in the methods that have both. The methods disagree on it if two put it in opposite orders, each by more than any stated margin, and it's otherwise too close to tell if one is within that margin. Signs are counted likewise. A percentage is null where the mean size is within the margin. Agreement between methods doesn't show that they're right.", "quantities": [{"quantity": "the reaction's enthalpy at 298 K, in kJ/mol", "methods_and_checks": ["Single points in def2-TZVPD in PySCF, on ωB97X-D3(BJ) structures (or in a few cases ωB97X-V's) that the learned potential OrbMol-v2 proposed, with harmonic thermal terms. Each is one reaction of free molecules in the gas, which was listed by rule, and the pair may react faster in another way. Against measurements on small molecules, ωB97M-V missed three of our five marks. Its reaction enthalpies are off by 7 kJ/mol on average (8%) in 27 cases with no transition metal, which passed, and by 20 (24%) in 14 with one, which missed. Its 16 rates of abstraction are off threefold on average, which passed. Its 12 other rates are off twentyfold, and their changes between like cases by 106%, which missed. The worst are its only two of transition metals: Ti(NMe2)4 with NH3 is ten million times too slow, for no known reason, and Fe(CO)4 with H2, which changes spin, 20,000 times too fast. Its 20 activation energies are off by 7 kJ/mol (42%), which missed. In that order CCSD(T), which lacks that Ti case, is off by 6%, 16%, elevenfold, eightfold and 21%. Four more cases have no calculated rate. Nearly all the rates are of silanes and germanes, and none is of Mo, W, Ru, Rh or Ir, nor of an exchange between centres, a silylation, an addition to an oxo or a transfer of O."], "members": [{"member": "GeCl4 + In(CH3)3 → GeCl3CH3 + In(CH3)2Cl", "ωB97M-V": -112.3, "PW6B95-D3(BJ)": -114.3, "PBE0-D3(BJ)": -114.5, "r²SCAN-D4": -116.7}, {"member": "HfCl4 + In(CH3)3 → Hf(CH3)Cl3 + In(CH3)2Cl", "note": "Its own record has doubts.", "ωB97M-V": 21.5, "PW6B95-D3(BJ)": 21.2, "PBE0-D3(BJ)": 20.4, "r²SCAN-D4": 19.4}, {"member": "InCl3 + In(CH3)3 → In(CH3)Cl2 + In(CH3)2Cl", "note": "Its own record has doubts.", "ωB97M-V": -61.5, "PW6B95-D3(BJ)": -64.1, "PBE0-D3(BJ)": -64.0, "r²SCAN-D4": -66.4}, {"member": "MoCl5 + In(CH3)3 → Mo(CH3)Cl4 + In(CH3)2Cl", "ωB97M-V": -88.9, "PW6B95-D3(BJ)": -81.6, "PBE0-D3(BJ)": -81.9, "r²SCAN-D4": -77.8}, {"member": "MoO2Cl2 + In(CH3)3 → MoO2(CH3)Cl + In(CH3)2Cl", "note": "Its own record has doubts.", "ωB97M-V": -45.8, "PW6B95-D3(BJ)": -43.5, "PBE0-D3(BJ)": -43.4, "r²SCAN-D4": -40.9}, {"member": "MoOCl4 + In(CH3)3 → MoO(CH3)Cl3 + In(CH3)2Cl", "note": "Its own record has doubts.", "ωB97M-V": -82.8, "PW6B95-D3(BJ)": -75.1, "PBE0-D3(BJ)": -74.1, "r²SCAN-D4": -67.7}, {"member": "NbCl5 + In(CH3)3 → Nb(CH3)Cl4 + In(CH3)2Cl", "ωB97M-V": -48.7, "PW6B95-D3(BJ)": -43.2, "PBE0-D3(BJ)": -43.1, "r²SCAN-D4": -40.0}, {"member": "NiCl2 + In(CH3)3 → Ni(CH3)Cl + In(CH3)2Cl (NiCl2 as a triplet) (Ni(CH3)Cl as a triplet)", "note": "Its own record has doubts.", "ωB97M-V": -4.4, "PW6B95-D3(BJ)": -4.8, "PBE0-D3(BJ)": -6.6, "r²SCAN-D4": -0.4}, {"member": "PtCl2(CO)2 + In(CH3)3 → Pt(CH3)Cl(CO)2 + In(CH3)2Cl", "note": "Its own record has doubts.", "ωB97M-V": -99.2, "PW6B95-D3(BJ)": -98.9, "PBE0-D3(BJ)": -98.0, "r²SCAN-D4": -99.2}, {"member": "RhCl(CO)2 + In(CH3)3 → Rh(CH3)(CO)2 + In(CH3)2Cl", "note": "Its own record has doubts.", "ωB97M-V": -23.1, "PW6B95-D3(BJ)": -24.6, "PBE0-D3(BJ)": -24.0, "r²SCAN-D4": -25.9}, {"member": "RhCl3 + In(CH3)3 → Rh(CH3)Cl2 + In(CH3)2Cl (Rh(CH3)Cl2 as a triplet)", "note": "Its own record has doubts.", "ωB97M-V": -152.6, "PW6B95-D3(BJ)": -153.9, "PBE0-D3(BJ)": -160.3, "r²SCAN-D4": -165.6}, {"member": "ScCl3 + In(CH3)3 → Sc(CH3)Cl2 + In(CH3)2Cl", "note": "Its own record has doubts.", "ωB97M-V": 52.2, "PW6B95-D3(BJ)": 53.1, "PBE0-D3(BJ)": 52.8, "r²SCAN-D4": 53.5}, {"member": "SiHCl3 + In(CH3)3 → SiHCl2CH3 + In(CH3)2Cl", "ωB97M-V": -82.7, "PW6B95-D3(BJ)": -85.4, "PBE0-D3(BJ)": -85.9, "r²SCAN-D4": -87.6}, {"member": "SnCl2 + In(CH3)3 → Sn(CH3)Cl + In(CH3)2Cl", "ωB97M-V": -6.3, "PW6B95-D3(BJ)": -4.3, "PBE0-D3(BJ)": -6.1, "r²SCAN-D4": -6.0}, {"member": "Ta(CH3)3Cl2 + In(CH3)3 → Ta(CH3)4Cl + In(CH3)2Cl", "ωB97M-V": 31.0, "PW6B95-D3(BJ)": 34.8, "PBE0-D3(BJ)": 34.0, "r²SCAN-D4": 33.3}, {"member": "TaCl5 + In(CH3)3 → Ta(CH3)Cl4 + In(CH3)2Cl", "ωB97M-V": -36.1, "PW6B95-D3(BJ)": -33.0, "PBE0-D3(BJ)": -33.8, "r²SCAN-D4": -33.2}, {"member": "WCl5 + In(CH3)3 → W(CH3)Cl4 + In(CH3)2Cl", "note": "Its own record has doubts.", "ωB97M-V": -73.6, "PW6B95-D3(BJ)": -69.7, "PBE0-D3(BJ)": -70.9, "r²SCAN-D4": -70.5}, {"member": "WO2Cl2 + In(CH3)3 → WO2(CH3)Cl + In(CH3)2Cl", "note": "Its own record has doubts.", "ωB97M-V": -46.7, "PW6B95-D3(BJ)": -45.4, "PBE0-D3(BJ)": -45.7, "r²SCAN-D4": -44.0}, {"member": "WOCl4 + In(CH3)3 → WO(CH3)Cl3 + In(CH3)2Cl", "note": "Its own record has doubts.", "ωB97M-V": -65.3, "PW6B95-D3(BJ)": -60.1, "PBE0-D3(BJ)": -60.4, "r²SCAN-D4": -57.4}, {"member": "ZrCl4 + In(CH3)3 → Zr(CH3)Cl3 + In(CH3)2Cl", "ωB97M-V": 21.4, "PW6B95-D3(BJ)": 22.1, "PBE0-D3(BJ)": 21.5, "r²SCAN-D4": 21.0}], "agreement": {"margin": 4.0, "all methods": {"on_each_member's_sign": {"agree": 19, "disagree": 0, "too_close_to_tell": 1}, "on_each_pair's_order": {"agree": 180, "disagree": 1, "too_close_to_tell": 9}}, "PW6B95-D3(BJ) against ωB97M-V": {"on_each_member's_sign": {"agree": 20, "disagree": 0}, "on_each_pair's_order": {"agree": 182, "disagree": 0, "too_close_to_tell": 8}, "mean_difference": 1.66, "mean_absolute_difference_as_percent_of_the_mean_size": 4.7, "mean_absolute_difference_in_changes_between_members_as_percent_of_their_mean_size": 6.0}, "PBE0-D3(BJ) against ωB97M-V": {"on_each_member's_sign": {"agree": 20, "disagree": 0}, "on_each_pair's_order": {"agree": 181, "disagree": 0, "too_close_to_tell": 9}, "mean_difference": 0.995, "mean_absolute_difference_as_percent_of_the_mean_size": 5.1, "mean_absolute_difference_in_changes_between_members_as_percent_of_their_mean_size": 7.1}, "r²SCAN-D4 against ωB97M-V": {"on_each_member's_sign": {"agree": 19, "disagree": 0, "too_close_to_tell": 1}, "on_each_pair's_order": {"agree": 180, "disagree": 1, "too_close_to_tell": 9}, "mean_difference": 1.59, "mean_absolute_difference_as_percent_of_the_mean_size": 8.4, "mean_absolute_difference_in_changes_between_members_as_percent_of_their_mean_size": 11.6}}}, {"quantity": "the enthalpy of the fastest path's highest saddle over the free reactants at 298 K, in kJ/mol", "methods_and_checks": ["Single points in def2-TZVPD in PySCF, on ωB97X-D3(BJ) structures (or in a few cases ωB97X-V's) that the learned potential OrbMol-v2 proposed, with harmonic thermal terms. Each is one reaction of free molecules in the gas, which was listed by rule, and the pair may react faster in another way. Against measurements on small molecules, ωB97M-V missed three of our five marks. Its reaction enthalpies are off by 7 kJ/mol on average (8%) in 27 cases with no transition metal, which passed, and by 20 (24%) in 14 with one, which missed. Its 16 rates of abstraction are off threefold on average, which passed. Its 12 other rates are off twentyfold, and their changes between like cases by 106%, which missed. The worst are its only two of transition metals: Ti(NMe2)4 with NH3 is ten million times too slow, for no known reason, and Fe(CO)4 with H2, which changes spin, 20,000 times too fast. Its 20 activation energies are off by 7 kJ/mol (42%), which missed. In that order CCSD(T), which lacks that Ti case, is off by 6%, 16%, elevenfold, eightfold and 21%. Four more cases have no calculated rate. Nearly all the rates are of silanes and germanes, and none is of Mo, W, Ru, Rh or Ir, nor of an exchange between centres, a silylation, an addition to an oxo or a transfer of O."], "members": [{"member": "GeCl4 + In(CH3)3 → GeCl3CH3 + In(CH3)2Cl", "ωB97M-V": 63.4, "PW6B95-D3(BJ)": 59.6, "PBE0-D3(BJ)": 60.2, "r²SCAN-D4": 56.7}, {"member": "HfCl4 + In(CH3)3 → Hf(CH3)Cl3 + In(CH3)2Cl", "note": "Its own record has doubts.", "ωB97M-V": -27.1, "PW6B95-D3(BJ)": -29.3, "PBE0-D3(BJ)": -22.5, "r²SCAN-D4": -23.0}, {"member": "MoOCl4 + In(CH3)3 → MoO(CH3)Cl3 + In(CH3)2Cl", "note": "Its own record has doubts.", "ωB97M-V": -19.0, "PW6B95-D3(BJ)": -22.1, "PBE0-D3(BJ)": -16.6, "r²SCAN-D4": -17.1}, {"member": "PtCl2(CO)2 + In(CH3)3 → Pt(CH3)Cl(CO)2 + In(CH3)2Cl", "note": "Its own record has doubts.", "ωB97M-V": 22.5, "PBE0-D3(BJ)": 23.9, "r²SCAN-D4": 19.3}, {"member": "SiHCl3 + In(CH3)3 → SiHCl2CH3 + In(CH3)2Cl", "ωB97M-V": 73.4, "PW6B95-D3(BJ)": 69.2, "PBE0-D3(BJ)": 68.1, "r²SCAN-D4": 68.3}, {"member": "WOCl4 + In(CH3)3 → WO(CH3)Cl3 + In(CH3)2Cl", "note": "Its own record has doubts.", "ωB97M-V": -21.2, "PW6B95-D3(BJ)": -22.1, "PBE0-D3(BJ)": -17.2, "r²SCAN-D4": -16.6}], "agreement": {"margin": 4.0, "all methods": {"on_each_member's_sign": {"agree": 6, "disagree": 0}, "on_each_pair's_order": {"agree": 14, "disagree": 0, "too_close_to_tell": 1}}, "PBE0-D3(BJ) against ωB97M-V": {"on_each_member's_sign": {"agree": 6, "disagree": 0}, "on_each_pair's_order": {"agree": 14, "disagree": 0, "too_close_to_tell": 1}, "mean_difference": 0.65, "mean_absolute_difference_as_percent_of_the_mean_size": 9.2, "mean_absolute_difference_in_changes_between_members_as_percent_of_their_mean_size": 9.0}, "r²SCAN-D4 against ωB97M-V": {"on_each_member's_sign": {"agree": 6, "disagree": 0}, "on_each_pair's_order": {"agree": 14, "disagree": 0, "too_close_to_tell": 1}, "mean_difference": -0.733, "mean_absolute_difference_as_percent_of_the_mean_size": 11.3, "mean_absolute_difference_in_changes_between_members_as_percent_of_their_mean_size": 11.2}, "PW6B95-D3(BJ) against ωB97M-V": {"on_each_member's_sign": {"agree": 5, "disagree": 0}, "on_each_pair's_order": {"agree": 9, "disagree": 0, "too_close_to_tell": 1}, "mean_difference": -2.84, "mean_absolute_difference_as_percent_of_the_mean_size": 7.0, "mean_absolute_difference_in_changes_between_members_as_percent_of_their_mean_size": 2.9}}}]}